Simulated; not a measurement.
{"material": "I-42d AgAlSe₂(101) on Amm2 BaTiO₃(010)", "family": "junctions of semiconductors and insulators", "design": {"substrate": "BaTiO3 Amm2", "film": "AgAlSe2", "fit": 1}, "method": "One abrupt interface between two stoichiometric slabs in vacuum, at 0 K, with the film strained to the substrate. Indices are on the axes of each space group's standard setting. Each crystal was relaxed beforehand in r²SCAN+rVV10 in VASP. The learned potential PET-MAD ranked its faces and endings, and with D3 chose the arrangement, and but for magnetic metals and some other magnets set the film's thinning and inner displacements and each slab's far face, which DFT holds as they are. r²SCAN+rVV10 in our DFT code (PAW, 480 eV, dipole correction) relaxed up to 6 Å on each side of the interface, and the same atoms of each slab alone, for up to three pairs of endings. The values are those of the pair with the highest work of separation less the cost of its two cuts, which is the potential's less what the bare slabs gain in DFT. Band edges are those of the unstrained bulk crystals in HSE06, plus any spin–orbit shift from r²SCAN in VASP, lined up by the atoms' potentials in each slab's middle, and followed to the interface along any field there.", "check_against_measurements": {"summary": "The valence offsets were compared with published measurements on 103 pairs, whatever face was measured, and the conduction offsets on 40, many of them derived from measured gaps. They were 0.91 and 0.93 eV off (root mean square). Half of the valence offsets were within 0.38 eV, but 19 missed by over 1 eV, and the worst by 3.9 eV. Sorted afterwards, those with a face that is said to be made neutral by a partly filled plane, or with a warning of a field, did no better than predicting no change, and those with a gap of over 6 eV were about 1.2 eV off. The work and the dipole are unchecked. About a fifth of the library was added after this comparison: most of its magnets, ordered alloys and semimetals, every crystal of over 24 atoms, and those with Pr, Nd or a noble gas.", "properties": {"valence offset": {"bar": "missed, with a mean error in a change of 0.92 eV, against a bar of 0.35 and 1.76 for predicting no change", "least_change_taken_as_resolved": "0.95 eV"}, "conduction offset": {"bar": "missed, with a mean error in a change of 0.70 eV, against a bar of 0.35 and 1.42 for predicting no change", "least_change_taken_as_resolved": "0.95 eV"}}}, "known_limit": "Our DFT code often warns that a k-mesh, which is shifted off Γ, lacks the crystal's symmetry. For 107 bulk crystals with that warning, the HSE06 gaps were within 0.1 eV of VASP's. Its effect on the slabs is untested.", "warnings": ["Nothing tests how far the two crystals would react in time, or whether this interface could be grown. Other faces, endings or oxygen contents can give very different values."], "caution": "Some of these results are doubtful; see the notes after them.", "substrate": {"formula": "BaTiO3", "space_group": "Amm2", "lattice_lengths_A": [3.972, 5.668, 5.683], "face": "(010)", "cells_in_the_ending": 1, "outer_planes_before_relaxing": "O, BaTiO at 1.4 Å, O₂ at 2.8 Å (the cut goes through a plane of O₂, and leaves it partly filled, with O)", "on_the_relaxed_bare_face": "each element's outermost atom lies at a depth of 0.0 Å for O, 1.1 Å for Ba and 1.2 Å for Ti", "hse06_gap_eV": 3.52, "r2scan_rvv10_gap_without_spin_orbit_coupling_eV": 2.44, "spin_orbit_coupling_included": true, "bare_ionisation_energy_eV": 6.99, "bare_electron_affinity_eV": 3.47}, "film": {"formula": "AgAlSe2", "space_group": "I-42d", "lattice_lengths_A": [5.976, 5.976, 10.875], "face": "(101)", "cells_in_the_ending": 1, "outer_planes_before_relaxing": "Se, Al at 0.5 Å, Se at 1.1 Å, Al at 1.8 Å", "on_the_relaxed_bare_face": "each element's outermost atom lies at a depth of 0.0 Å for Se, 1.1 Å for Al and 3.1 Å for Ag", "note": "The lattice lengths are the unstrained crystal's, and the bare levels the strained film's.", "hse06_gap_eV": 2.31, "r2scan_rvv10_gap_without_spin_orbit_coupling_eV": 1.78, "spin_orbit_coupling_included": true, "bare_ionisation_energy_eV": 6.29, "bare_electron_affinity_eV": 3.97}, "fit": "2 cells of AgAlSe₂(101) on 3 of BaTiO₃(010), with [010] along [001], in 67.7 Å² and 169 atoms; the film is strained by −4.0% and −4.9% in the plane and +4.9% along its normal", "values": {"valence_offset_eV": 2.65, "conduction_offset_eV": 1.45, "work_of_separation_J_per_m2": 1.23, "shortest_distance_across_A": 1.77, "interface_dipole_eV": 1.95, "alignment": "staggered (type II), with the lower conduction edge in BaTiO₃ and the higher valence edge in AgAlSe₂"}, "standard_errors": {}, "definitions": {"valence_offset_eV": "The film's valence edge less the substrate's.", "conduction_offset_eV": "The film's conduction edge less the substrate's.", "work_of_separation_J_per_m2": "The energy to part the interface into two relaxed slabs, with the film still strained.", "shortest_distance_across_A": "The shortest distance between an atom of the substrate and one of the film.", "interface_dipole_eV": "How far joining raises the film's levels against the substrate's, from where a common vacuum level puts them."}, "search": ["the learned potential PET-MAD, with D3's dispersion, relaxed 32 placings of 2 pairs of endings, and has a work of separation of 1.31 J/m² for this one", "BaTiO₃ ends, before relaxing and in one cell of its face, in O, BaTiO at 1.4 Å, O₂ at 2.8 Å (the cut goes through a plane of O₂, and leaves it partly filled, with O)", "AgAlSe₂ ends, before relaxing and in one cell of its face, in Se, Al at 0.5 Å, Se at 1.1 Å, Al at 1.8 Å"], "other_endings": ["in the same DFT with AgAlSe₂ ending in Ag, Se at 0.7 Å, Ag at 1.3 Å, Se at 2.2 Å, which ranks 0.73 J/m² behind: valence offset +1.85 eV, conduction offset +0.64 eV, dipole +0.93 eV and work of separation 0.49 J/m², with a bare ionisation energy of 6.08 eV for AgAlSe₂ and Ag–O nearest across (its joined cell's furthest atom, of Ag, moved 1.15 Å)"], "bonding": "shortest distance across 1.77 Å (Al–O, the film's atom first); contacts within 1.17 times their covalent radii and 0.7 Å of both atoms' shortest: Al–O 3.0 per nm² at 1.77–1.78 Å, Se–Ti 3.0 per nm² at 2.85–3.04 Å, Se–Ba 4.4 per nm² at 3.03–3.36 Å", "structure": {"cell_A": [[0.0, 5.683, 0.0], [-11.915, 0.0, 0.0], [0.0, 0.0, 56.0]], "symbols": "O Ba Ti O O O Ba Ti O O O Ba Ti O O O Ba Ti O O O Ba Ti O O O Ba Ti O O O Ba Ti O O O Ba Ti O O O Ba Ti O O O Ba Ti O O O Ba Ti O O O Ba Ti O O O Ba Ti O O O Ba Ti O O O Ba Ti O O O Ba Ti O O O Ba Ti O O O Ba Ti O O O Ba Ti O O O Ba Ti O O O Ba Ti O O Ag Se Ag Se Al Se Al Se Ag Se Ag Se Al Se Al Se Ag Se Ag Se Al Se Al Se Ag Se Ag Se Al Se Al Se Ag Se Ag Se Al Se Al Se Ag Se Ag Se Al Se Al Se Ag Se Ag Se Al Se Al Se Ag Se Ag Se Al Se Al Se", "substrate_atoms": 105, "positions_from_the_learned_potential_A": [[-5.96, 1.42, 7.4], [-7.94, 0.01, 8.46], [-5.95, 2.63, 8.64], [-7.95, 3.01, 8.56], [-5.96, 1.51, 10.06], [-5.96, 4.43, 9.94], [-7.94, 2.85, 11.44], [-5.95, 5.6, 11.39], [-7.95, 0.06, 11.39], [-5.96, 4.35, 12.81], [-5.96, 1.51, 12.85], [-7.94, 0.01, 14.25], [-5.96, 2.78, 14.25], [-7.94, 2.92, 14.25], [-5.96, 1.51, 15.64], [-5.96, 4.35, 15.69], [-7.94, 2.85, 17.08], [-5.96, 5.62, 17.08], [-7.94, 0.08, 17.08], [-5.96, 4.35, 18.48], [-5.96, 1.51, 18.52], [-7.94, 0.01, 19.92], [-5.96, 2.78, 19.92], [-7.94, 2.92, 19.92], [-5.94, 1.52, 21.27], [-5.93, 4.37, 21.39], [-7.92, 2.87, 22.68], [-5.94, 5.66, 22.79], [-7.98, 0.07, 22.75], [-5.89, 4.5, 24.2], [-5.95, 1.59, 24.01], [-7.99, 0.01, 25.64], [-6.06, 2.7, 25.54], [-7.92, 3.06, 25.34], [-6.14, 1.36, 26.61], [-1.99, 1.42, 7.4], [-3.97, 0.01, 8.46], [-1.98, 2.63, 8.64], [-3.98, 3.01, 8.56], [-1.99, 1.51, 10.06], [-1.99, 4.43, 9.94], [-3.97, 2.85, 11.44], [-1.98, 5.6, 11.39], [-3.97, 0.06, 11.39], [-1.99, 4.35, 12.81], [-1.99, 1.51, 12.85], [-3.97, 0.01, 14.25], [-1.99, 2.78, 14.25], [-3.97, 2.92, 14.25], [-1.99, 1.51, 15.64], [-1.99, 4.35, 15.69], [-3.97, 2.85, 17.08], [-1.99, 5.62, 17.08], [-3.97, 0.08, 17.08], [-1.99, 4.35, 18.48], [-1.99, 1.51, 18.52], [-3.97, 0.01, 19.92], [-1.99, 2.78, 19.92], [-3.97, 2.92, 19.92], [-1.98, 1.52, 21.37], [-1.98, 4.37, 21.42], [-3.98, 2.88, 22.76], [-1.98, 5.67, 22.74], [-3.91, 0.12, 22.79], [-1.99, 4.33, 24.23], [-1.95, 1.52, 24.5], [-4.05, 0.1, 25.7], [-2.12, 3.06, 25.61], [-3.97, 2.94, 25.63], [-2.12, 4.43, 27.03], [-9.93, 1.42, 7.4], [-11.91, 0.01, 8.46], [-9.92, 2.63, 8.64], [-0.0, 3.01, 8.56], [-9.93, 1.51, 10.06], [-9.93, 4.43, 9.94], [-11.91, 2.85, 11.44], [-9.92, 5.6, 11.39], [-0.0, 0.06, 11.39], [-9.93, 4.35, 12.81], [-9.93, 1.51, 12.85], [0.0, 0.01, 14.25], [-9.93, 2.78, 14.25], [0.0, 2.92, 14.25], [-9.93, 1.51, 15.64], [-9.93, 4.35, 15.69], [0.0, 2.85, 17.08], [-9.93, 5.62, 17.08], [0.0, 0.08, 17.08], [-9.93, 4.35, 18.48], [-9.93, 1.51, 18.52], [0.0, 0.01, 19.92], [-9.93, 2.78, 19.92], [0.0, 2.92, 19.92], [-9.95, 1.51, 21.32], [-9.96, 4.35, 21.38], [-0.03, 2.85, 22.78], [-9.9, 5.61, 22.73], [-0.04, 0.09, 22.81], [-9.94, 4.37, 24.17], [-9.94, 1.45, 24.19], [-11.89, 0.01, 25.68], [-9.93, 2.76, 25.42], [-11.75, 3.01, 25.61], [-9.5, 1.81, 26.99], [-3.79, 3.07, 47.95], [-2.26, 4.88, 48.6], [-1.01, 3.01, 47.36], [-4.66, 1.2, 46.57], [-2.7, 5.51, 46.36], [-0.92, 1.18, 45.53], [-10.97, 5.59, 44.8], [-3.2, 4.19, 44.41], [-1.32, 2.63, 43.4], [-11.39, 4.38, 42.79], [-3.57, 5.49, 42.18], [-1.7, 1.34, 41.17], [-11.81, 5.56, 40.76], [-4.03, 4.04, 40.05], [-2.22, 2.72, 39.32], [-0.42, 4.18, 38.9], [-4.51, 5.47, 37.91], [-2.67, 1.54, 37.3], [-0.81, 5.49, 36.68], [-4.89, 4.18, 35.68], [-3.09, 2.72, 35.27], [-1.27, 4.04, 34.55], [-11.37, 2.72, 33.83], [-3.62, 1.34, 33.41], [-1.55, 0.07, 32.53], [-11.48, 1.52, 31.79], [-3.98, 2.45, 31.02], [-1.98, 4.11, 30.58], [-0.18, 2.81, 29.86], [-4.27, 0.92, 28.96], [-2.3, 5.25, 28.57], [-1.03, 1.51, 28.1], [-9.75, 0.23, 47.95], [-8.21, 2.04, 48.6], [-6.97, 0.17, 47.36], [-10.62, 4.05, 46.57], [-8.66, 2.67, 46.36], [-6.88, 4.02, 45.53], [-5.01, 2.74, 44.8], [-9.15, 1.34, 44.41], [-7.28, 5.47, 43.4], [-5.43, 1.54, 42.79], [-9.53, 2.64, 42.18], [-7.65, 4.18, 41.17], [-5.86, 2.72, 40.76], [-9.99, 1.2, 40.05], [-8.18, 5.56, 39.32], [-6.38, 1.34, 38.9], [-10.47, 2.63, 37.91], [-8.62, 4.38, 37.3], [-6.76, 2.64, 36.68], [-10.85, 1.34, 35.68], [-9.05, 5.56, 35.27], [-7.23, 1.2, 34.55], [-5.41, 5.56, 33.83], [-9.57, 4.18, 33.41], [-7.69, 2.67, 32.37], [-5.74, 4.32, 31.82], [-9.75, 5.25, 31.08], [-7.98, 1.28, 30.2], [-6.17, 5.49, 29.75], [-10.45, 4.19, 28.84], [-8.71, 2.61, 28.35], [-6.69, 3.94, 28.04]], "relaxed_positions_A": [[-5.96, 1.42, 7.4], [-7.94, 0.01, 8.46], [-5.95, 2.63, 8.64], [-7.95, 3.01, 8.56], [-5.96, 1.51, 10.06], [-5.96, 4.43, 9.94], [-7.94, 2.85, 11.44], [-5.95, 5.6, 11.39], [-7.95, 0.06, 11.39], [-5.96, 4.35, 12.81], [-5.96, 1.51, 12.85], [-7.94, 0.01, 14.25], [-5.96, 2.78, 14.25], [-7.94, 2.92, 14.25], [-5.96, 1.51, 15.64], [-5.96, 4.35, 15.69], [-7.94, 2.85, 17.08], [-5.96, 5.62, 17.08], [-7.94, 0.08, 17.08], [-5.96, 4.35, 18.48], [-5.96, 1.51, 18.52], [-7.94, 0.01, 19.92], [-5.96, 2.78, 19.92], [-7.94, 2.92, 19.92], [-5.94, 1.51, 21.25], [-5.93, 4.36, 21.37], [-7.93, 2.87, 22.68], [-6.03, 5.66, 22.79], [-7.94, 0.07, 22.74], [-5.89, 4.49, 24.18], [-5.94, 1.58, 23.98], [-8.0, -0.01, 25.65], [-6.06, 2.69, 25.53], [-7.92, 3.04, 25.31], [-6.13, 1.34, 26.57], [-1.99, 1.42, 7.4], [-3.97, 0.01, 8.46], [-1.98, 2.63, 8.64], [-3.98, 3.01, 8.56], [-1.99, 1.51, 10.06], [-1.99, 4.43, 9.94], [-3.97, 2.85, 11.44], [-1.98, 5.6, 11.39], [-3.97, 0.06, 11.39], [-1.99, 4.35, 12.81], [-1.99, 1.51, 12.85], [-3.97, 0.01, 14.25], [-1.99, 2.78, 14.25], [-3.97, 2.92, 14.25], [-1.99, 1.51, 15.64], [-1.99, 4.35, 15.69], [-3.97, 2.85, 17.08], [-1.99, 5.62, 17.08], [-3.97, 0.08, 17.08], [-1.99, 4.35, 18.48], [-1.99, 1.51, 18.52], [-3.97, 0.01, 19.92], [-1.99, 2.78, 19.92], [-3.97, 2.92, 19.92], [-1.97, 1.53, 21.35], [-1.97, 4.38, 21.4], [-3.99, 2.89, 22.75], [-2.03, 5.68, 22.76], [-3.88, 0.11, 22.77], [-1.97, 4.32, 24.22], [-1.94, 1.49, 24.43], [-4.05, 0.09, 25.68], [-2.1, 3.04, 25.62], [-3.95, 2.92, 25.6], [-2.11, 4.42, 27.0], [-9.93, 1.42, 7.4], [-11.91, 0.01, 8.46], [-9.92, 2.63, 8.64], [-0.0, 3.01, 8.56], [-9.93, 1.51, 10.06], [-9.93, 4.43, 9.94], [-11.91, 2.85, 11.44], [-9.92, 5.6, 11.39], [-0.0, 0.06, 11.39], [-9.93, 4.35, 12.81], [-9.93, 1.51, 12.85], [0.0, 0.01, 14.25], [-9.93, 2.78, 14.25], [0.0, 2.92, 14.25], [-9.93, 1.51, 15.64], [-9.93, 4.35, 15.69], [0.0, 2.85, 17.08], [-9.93, 5.62, 17.08], [0.0, 0.08, 17.08], [-9.93, 4.35, 18.48], [-9.93, 1.51, 18.52], [0.0, 0.01, 19.92], [-9.93, 2.78, 19.92], [0.0, 2.92, 19.92], [-9.94, 1.51, 21.31], [-9.95, 4.35, 21.36], [-0.05, 2.85, 22.78], [-9.98, 5.61, 22.74], [0.02, 0.08, 22.78], [-9.93, 4.36, 24.16], [-9.93, 1.44, 24.17], [-11.89, -0.0, 25.68], [-9.94, 2.74, 25.41], [-11.76, 2.98, 25.56], [-9.49, 1.79, 26.97], [-3.79, 3.05, 47.94], [-2.25, 4.86, 48.59], [-1.01, 2.99, 47.35], [-4.65, 1.18, 46.56], [-2.69, 5.49, 46.35], [-0.91, 1.16, 45.52], [-10.97, 5.56, 44.79], [-3.19, 4.16, 44.4], [-1.31, 2.61, 43.39], [-11.38, 4.36, 42.78], [-3.56, 5.46, 42.16], [-1.69, 1.31, 41.16], [-11.81, 5.54, 40.75], [-4.03, 4.02, 40.03], [-2.21, 2.7, 39.31], [-0.42, 4.16, 38.89], [-4.51, 5.45, 37.9], [-2.66, 1.52, 37.28], [-0.8, 5.46, 36.67], [-4.88, 4.16, 35.67], [-3.09, 2.7, 35.25], [-1.26, 4.02, 34.54], [-11.36, 2.7, 33.82], [-3.61, 1.32, 33.4], [-1.51, 0.07, 32.55], [-11.46, 1.52, 31.73], [-3.97, 2.42, 31.01], [-1.99, 4.12, 30.57], [-0.2, 2.81, 29.84], [-4.29, 0.91, 28.92], [-2.32, 5.25, 28.55], [-1.07, 1.53, 28.05], [-9.74, 0.21, 47.94], [-8.21, 2.02, 48.59], [-6.96, 0.14, 47.35], [-10.61, 4.02, 46.56], [-8.65, 2.64, 46.35], [-6.87, 4.0, 45.52], [-5.01, 2.72, 44.79], [-9.15, 1.32, 44.4], [-7.27, 5.45, 43.39], [-5.42, 1.52, 42.78], [-9.52, 2.62, 42.16], [-7.65, 4.16, 41.16], [-5.85, 2.7, 40.75], [-9.99, 1.17, 40.03], [-8.17, 5.54, 39.31], [-6.37, 1.32, 38.89], [-10.47, 2.61, 37.9], [-8.62, 4.36, 37.28], [-6.76, 2.62, 36.67], [-10.84, 1.31, 35.67], [-9.04, 5.54, 35.25], [-7.22, 1.17, 34.54], [-5.41, 5.54, 33.82], [-9.57, 4.16, 33.4], [-7.67, 2.63, 32.38], [-5.74, 4.31, 31.79], [-9.75, 5.19, 31.07], [-8.0, 1.25, 30.18], [-6.17, 5.48, 29.74], [-10.45, 4.19, 28.79], [-8.72, 2.59, 28.35], [-6.7, 3.92, 28.02]], "largest_force_eV_per_A": 0.014}, "notes_on_the_results": {"warnings": ["BaTiO₃'s bare levels, and so the dipole, are those of its partly filled plane, and may be far from a real surface's. So may the line-up, where the crystals hardly bond.", "The joined cell has rearranged, moving an atom of O in BaTiO₃ by 2.9 Å, and another search could end elsewhere."]}, "run_times": ["structure search with the learned potential PET-MAD and D3 (169 atoms): 404 s on 16 vCPUs (AMD EPYC).", "r²SCAN+rVV10 potentials and edges of a bulk crystal in our DFT code, 2 runs (5 to 8 atoms): 6 to 17 s each on 16 vCPUs (AMD EPYC, Intel Xeon).", "HSE06 band edges of a bulk crystal in our DFT code, 2 runs (5 to 8 atoms): 9 to 19 s each on 16 vCPUs (AMD EPYC, Intel Xeon).", "r²SCAN+rVV10 relaxation of a slab in our DFT code, 5 runs (64 to 169 atoms): 157 to 2,399 s each on 16 vCPUs (Intel Xeon).", "r²SCAN+rVV10 single point of a slab in our DFT code, 5 runs (64 to 169 atoms): 46 to 454 s each on 16 vCPUs (AMD EPYC, Intel Xeon)."]}